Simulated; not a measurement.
{"material": "R3m Ga₃PO₇(11-20) on R-3m CuInO₂(01-12)", "family": "junctions of semiconductors and insulators", "design": {"substrate": "CuInO2", "film": "Ga3PO7", "fit": 1}, "method": "One abrupt interface between two stoichiometric slabs in vacuum, at 0 K, with the film strained to the substrate. Indices are on the axes of each space group's standard setting. Each crystal was relaxed beforehand in r²SCAN+rVV10 in VASP. The learned potential PET-MAD ranked its faces and endings, and with D3 chose the arrangement, and but for magnetic metals and some other magnets set the film's thinning and inner displacements and each slab's far face, which DFT holds as they are. r²SCAN+rVV10 in our DFT code (PAW, 480 eV, dipole correction) relaxed up to 6 Å on each side of the interface, and the same atoms of each slab alone, for up to three pairs of endings. The values are those of the pair with the highest work of separation less the cost of its two cuts, which is the potential's less what the bare slabs gain in DFT. Band edges are those of the unstrained bulk crystals in HSE06, plus any spin–orbit shift from r²SCAN in VASP, lined up by the atoms' potentials in each slab's middle, and followed to the interface along any field there.", "check_against_measurements": {"summary": "The valence offsets were compared with published measurements on 103 pairs, whatever face was measured, and the conduction offsets on 40, many of them derived from measured gaps. They were 0.91 and 0.93 eV off (root mean square). Half of the valence offsets were within 0.38 eV, but 19 missed by over 1 eV, and the worst by 3.9 eV. Sorted afterwards, those with a face that is said to be made neutral by a partly filled plane, or with a warning of a field, did no better than predicting no change, and those with a gap of over 6 eV were about 1.2 eV off. The work and the dipole are unchecked. About a fifth of the library was added after this comparison: most of its magnets, ordered alloys and semimetals, every crystal of over 24 atoms, and those with Pr, Nd or a noble gas.", "properties": {"valence offset": {"bar": "missed, with a mean error in a change of 0.92 eV, against a bar of 0.35 and 1.76 for predicting no change", "least_change_taken_as_resolved": "0.95 eV"}, "conduction offset": {"bar": "missed, with a mean error in a change of 0.70 eV, against a bar of 0.35 and 1.42 for predicting no change", "least_change_taken_as_resolved": "0.95 eV"}}}, "known_limit": "Our DFT code often warns that a k-mesh, which is shifted off Γ, lacks the crystal's symmetry. For 107 bulk crystals with that warning, the HSE06 gaps were within 0.1 eV of VASP's. Its effect on the slabs is untested.", "warnings": ["Nothing tests how far the two crystals would react in time, or whether this interface could be grown. Other faces, endings or oxygen contents can give very different values."], "caution": "Some of these results are doubtful; see the notes after them.", "substrate": {"formula": "CuInO2", "space_group": "R-3m", "lattice_lengths_A": [3.299, 3.299, 17.358], "face": "(01-12)", "cells_in_the_ending": 1, "outer_planes_before_relaxing": "O, CuIn at 0.6 Å, O at 1.1 Å, O at 2.7 Å", "on_the_relaxed_bare_face": "each element's outermost atom lies at a depth of 0.0 Å for O, 0.6 Å for Cu and 0.6 Å for In", "hse06_gap_eV": 1.69, "r2scan_rvv10_gap_without_spin_orbit_coupling_eV": 0.66, "spin_orbit_coupling_included": true, "bare_ionisation_energy_eV": 5.67, "bare_electron_affinity_eV": 3.98}, "film": {"formula": "Ga3PO7", "space_group": "R3m", "lattice_lengths_A": [7.89, 7.89, 6.735], "face": "(11-20)", "cells_in_the_ending": 1, "outer_planes_before_relaxing": "GaO₂, GaPO₃ at 1.5 Å, GaO₂ at 3.0 Å", "on_the_relaxed_bare_face": "each element's outermost atom lies at a depth of 0.0 Å for O, 0.5 Å for Ga and 1.3 Å for P", "note": "The lattice lengths are the unstrained crystal's, and the bare levels the strained film's.", "hse06_gap_eV": 5.47, "r2scan_rvv10_gap_without_spin_orbit_coupling_eV": 4.2, "spin_orbit_coupling_included": true, "bare_ionisation_energy_eV": 9.5, "bare_electron_affinity_eV": 4.03}, "fit": "2 cells of Ga₃PO₇(11-20) on 3 of CuInO₂(01-12), with [0001] along [20-2-1], in 60.3 Å² and 218 atoms; the film is strained by +2.9% and −4.5% in the plane and +0.6% along its normal", "values": {"valence_offset_eV": -3.17, "conduction_offset_eV": 0.61, "work_of_separation_J_per_m2": 1.53, "shortest_distance_across_A": 1.87, "interface_dipole_eV": 0.66, "alignment": "straddling (type I), with the lower conduction edge in CuInO₂ and the higher valence edge in CuInO₂"}, "standard_errors": {}, "definitions": {"valence_offset_eV": "The film's valence edge less the substrate's.", "conduction_offset_eV": "The film's conduction edge less the substrate's.", "work_of_separation_J_per_m2": "The energy to part the interface into two relaxed slabs, with the film still strained.", "shortest_distance_across_A": "The shortest distance between an atom of the substrate and one of the film.", "interface_dipole_eV": "How far joining raises the film's levels against the substrate's, from where a common vacuum level puts them."}, "search": ["the learned potential PET-MAD, with D3's dispersion, relaxed 32 placings of 2 pairs of endings, and has a work of separation of 1.58 J/m² for this one", "CuInO₂ ends, before relaxing and in one cell of its face, in O, CuIn at 0.6 Å, O at 1.1 Å, O at 2.7 Å", "Ga₃PO₇ ends, before relaxing and in one cell of its face, in GaO₂, GaPO₃ at 1.5 Å, GaO₂ at 3.0 Å"], "other_endings": ["in the same DFT with Ga₃PO₇ ending in Ga, O₂ at 1.0 Å, GaPO₃ at 2.4 Å, which ranks 0.52 J/m² behind: valence offset −1.85 eV, conduction offset +1.92 eV, dipole +1.05 eV and work of separation 1.03 J/m², with a bare ionisation energy of 8.58 eV for Ga₃PO₇ and Ga–O nearest across (its joined cell's furthest atom, of Ga, moved 1.79 Å; less sure, for a rearranged joined cell and a rearranged bare slab)"], "bonding": "shortest distance across 1.87 Å (Ga–O, the film's atom first); contacts within 1.17 times their covalent radii and 0.7 Å of both atoms' shortest: Ga–O 3.3 per nm² at 1.87–1.91 Å, O–In 3.3 per nm² at 2.11–2.14 Å", "structure": {"cell_A": [[3.299, 6.091, 0.0], [-6.599, 6.091, 0.0], [0.0, 0.0, 57.6]], "symbols": "O Cu In O O Cu In O O Cu In O O Cu In O O Cu In O O Cu In O O Cu In O O Cu In O O Cu In O O Cu In O O Cu In O O Cu In O O Cu In O O Cu In O O Cu In O O Cu In O O Cu In O O Cu In O O Cu In O O Cu In O O Cu In O O Cu In O O Cu In O O Cu In O O Cu In O O Cu In O O Cu In O Ga O O Ga P O O O O O Ga Ga O O Ga P O O O O O Ga Ga O O Ga P O O O O O Ga Ga O O Ga P O O O O O Ga Ga O O Ga P O O O O O Ga Ga O O Ga P O O O O O Ga Ga O O Ga P O O O O O Ga Ga O O Ga P O O O O O Ga Ga O O Ga P O O O O O Ga Ga O O Ga P O O O O O Ga", "substrate_atoms": 108, "positions_from_the_learned_potential_A": [[-0.0, 6.73, 7.2], [-3.3, 5.0, 7.8], [-1.65, 7.86, 7.8], [-3.3, 3.21, 8.22], [-1.65, 7.69, 9.95], [-4.95, 5.95, 10.51], [-0.0, 9.02, 10.41], [-1.65, 10.3, 11.01], [-0.0, 8.56, 12.56], [-0.0, 6.82, 13.13], [-1.65, 9.87, 13.13], [-3.3, 5.08, 13.71], [-1.65, 9.46, 15.27], [-1.65, 7.72, 15.85], [-3.3, 4.67, 15.85], [-4.95, 5.98, 16.42], [-3.3, 4.26, 17.99], [-0.0, 8.61, 18.56], [-4.95, 5.56, 18.56], [-0.0, 6.87, 19.13], [-4.95, 5.15, 20.7], [-1.65, 9.5, 21.28], [-0.0, 6.46, 21.28], [-1.65, 7.76, 21.85], [-3.3, 6.04, 23.42], [-3.3, 4.3, 23.99], [-1.65, 7.35, 23.99], [-3.3, 8.66, 24.56], [-1.64, 6.9, 26.11], [-4.95, 5.2, 26.75], [0.02, 8.24, 26.7], [-1.63, 9.51, 27.18], [0.0, 7.75, 28.83], [-3.48, 5.91, 28.9], [-1.69, 8.96, 29.33], [-3.22, 10.3, 29.65], [-3.3, 6.73, 7.2], [-3.3, 11.1, 7.8], [-4.95, 7.86, 7.8], [-3.3, 9.3, 8.22], [-4.95, 7.69, 9.95], [1.65, 5.95, 10.51], [-3.3, 9.02, 10.41], [1.65, 4.2, 11.01], [-3.3, 8.56, 12.56], [-3.3, 6.82, 13.13], [1.65, 3.78, 13.13], [-3.3, 11.17, 13.71], [1.65, 3.36, 15.27], [-4.95, 7.72, 15.85], [-3.3, 10.76, 15.85], [1.65, 5.98, 16.42], [-3.3, 10.35, 17.99], [-3.3, 8.61, 18.56], [1.65, 5.56, 18.56], [-3.3, 6.87, 19.13], [1.65, 5.15, 20.7], [1.65, 3.41, 21.28], [-3.3, 6.46, 21.28], [-4.95, 7.76, 21.85], [-3.3, 12.14, 23.42], [-3.3, 10.4, 23.99], [-4.95, 7.35, 23.99], [0.0, 2.57, 24.56], [-4.97, 6.93, 26.11], [1.64, 5.21, 26.79], [-3.31, 8.27, 26.64], [1.63, 3.44, 27.26], [-3.3, 7.7, 28.69], [-3.19, 12.03, 29.11], [-4.87, 8.97, 29.44], [0.13, 4.26, 29.98], [-0.0, 0.64, 7.2], [0.0, 5.0, 7.8], [-1.65, 1.77, 7.8], [0.0, 3.21, 8.22], [-1.65, 1.6, 9.95], [-1.65, 5.95, 10.51], [-0.0, 2.92, 10.41], [-1.65, 4.2, 11.01], [-0.0, 2.47, 12.56], [-0.0, 0.73, 13.13], [-1.65, 3.78, 13.13], [-0.0, 5.08, 13.71], [-1.65, 3.36, 15.27], [-1.65, 1.62, 15.85], [-0.0, 4.67, 15.85], [-1.65, 5.98, 16.42], [-0.0, 4.26, 17.99], [-0.0, 2.52, 18.56], [-1.65, 5.56, 18.56], [-0.0, 0.78, 19.13], [-1.65, 5.15, 20.7], [-1.65, 3.41, 21.28], [-0.0, 0.37, 21.28], [-1.65, 1.67, 21.85], [-0.0, 6.04, 23.42], [-0.0, 4.3, 23.99], [1.65, 7.35, 23.99], [0.0, 8.66, 24.56], [1.66, 6.93, 26.13], [-1.65, 5.2, 26.82], [-0.01, 2.17, 26.74], [-1.65, 3.46, 27.4], [-0.01, 1.68, 28.88], [0.03, 5.95, 29.19], [-1.65, 2.97, 29.58], [-3.51, 4.32, 29.77], [1.08, 4.63, 49.9], [-4.33, 9.44, 50.4], [-0.29, 5.95, 50.12], [-3.15, 9.05, 49.04], [-1.37, 6.4, 49.08], [-2.47, 5.32, 48.8], [0.07, 3.92, 48.52], [-2.13, 7.6, 49.65], [-0.76, 6.65, 47.69], [-4.06, 8.83, 47.36], [1.26, 4.11, 47.1], [0.4, 7.25, 46.39], [-3.4, 5.74, 46.28], [-1.46, 9.17, 46.0], [-2.24, 5.94, 44.8], [-2.38, 9.18, 44.8], [-3.15, 7.81, 44.8], [-0.6, 6.83, 44.8], [-1.81, 4.13, 44.8], [-1.54, 9.22, 43.54], [-3.35, 5.71, 43.29], [0.42, 7.17, 43.23], [1.24, 4.12, 42.4], [-4.17, 8.76, 42.34], [-0.72, 6.18, 42.09], [-3.06, 8.99, 40.83], [-1.56, 6.14, 40.83], [-2.33, 4.76, 40.83], [0.23, 3.78, 40.83], [-2.64, 7.18, 40.83], [-0.72, 6.18, 39.57], [-4.17, 8.76, 39.32], [1.24, 4.12, 39.27], [0.42, 7.17, 38.43], [-3.35, 5.71, 38.38], [-1.54, 9.22, 38.13], [-2.24, 5.94, 36.86], [-2.38, 9.18, 36.86], [-3.15, 7.81, 36.86], [-0.6, 6.83, 36.86], [-1.81, 4.13, 36.86], [-1.49, 9.21, 35.64], [-3.32, 5.75, 35.32], [0.35, 7.25, 35.28], [1.33, 4.1, 34.62], [-4.03, 8.81, 34.31], [-0.97, 7.01, 33.96], [-3.13, 9.19, 32.63], [-1.3, 6.67, 32.51], [-2.35, 5.55, 32.6], [0.08, 4.09, 33.25], [-2.01, 7.85, 31.74], [-0.03, 6.31, 31.71], [-4.65, 9.06, 31.54], [0.95, 4.61, 31.69], [-3.87, 4.63, 49.9], [-2.68, 3.35, 50.4], [-5.24, 5.95, 50.12], [-1.5, 2.96, 49.04], [-6.31, 6.4, 49.08], [2.48, 5.32, 48.8], [-1.58, 10.01, 48.52], [-0.48, 1.5, 49.65], [-5.71, 6.65, 47.69], [-2.41, 2.74, 47.36], [-3.69, 4.11, 47.1], [-4.54, 7.25, 46.39], [1.55, 5.74, 46.28], [0.19, 3.07, 46.0], [2.71, 5.94, 44.8], [-0.73, 3.09, 44.8], [-1.5, 1.72, 44.8], [-5.54, 6.83, 44.8], [-3.46, 10.23, 44.8], [0.11, 3.13, 43.54], [1.6, 5.71, 43.29], [-4.53, 7.17, 43.23], [-3.71, 4.12, 42.4], [-2.52, 2.67, 42.34], [-5.67, 6.18, 42.09], [-1.41, 2.89, 40.83], [-6.5, 6.14, 40.83], [-3.98, 10.86, 40.83], [-1.42, 9.88, 40.83], [-0.99, 1.09, 40.83], [-5.66, 6.18, 39.57], [-2.52, 2.67, 39.32], [-3.71, 4.12, 39.27], [-4.53, 7.17, 38.43], [1.6, 5.71, 38.38], [0.11, 3.13, 38.13], [2.71, 5.94, 36.86], [-0.73, 3.09, 36.86], [-1.5, 1.72, 36.86], [-5.54, 6.83, 36.86], [-3.46, 10.23, 36.86], [0.2, 3.06, 35.66], [1.58, 5.78, 35.31], [-4.51, 7.22, 35.29], [-3.7, 4.11, 34.56], [-2.36, 2.77, 34.45], [-5.68, 6.44, 34.06], [-1.25, 2.84, 32.97], [-6.16, 6.29, 32.61], [2.71, 5.07, 32.65], [-1.39, 10.02, 33.02], [-0.43, 1.39, 32.2], [-5.06, 6.07, 31.58], [-2.33, 3.15, 31.56], [-3.64, 4.63, 31.62]], "relaxed_positions_A": [[-0.0, 6.73, 7.2], [-3.3, 5.0, 7.8], [-1.65, 7.86, 7.8], [-3.3, 3.21, 8.22], [-1.65, 7.69, 9.95], [-4.95, 5.95, 10.51], [-0.0, 9.02, 10.41], [-1.65, 10.3, 11.01], [0.0, 8.56, 12.56], [0.0, 6.82, 13.13], [-1.65, 9.87, 13.13], [-3.3, 5.08, 13.71], [-1.65, 9.46, 15.27], [-1.65, 7.72, 15.85], [-3.3, 4.67, 15.85], [-4.95, 5.98, 16.42], [-3.3, 4.26, 17.99], [0.0, 8.61, 18.56], [-4.95, 5.56, 18.56], [0.0, 6.87, 19.13], [-4.95, 5.15, 20.7], [-1.65, 9.5, 21.28], [0.0, 6.46, 21.28], [-1.65, 7.76, 21.85], [-3.3, 6.04, 23.42], [-3.3, 4.3, 23.99], [-1.65, 7.35, 23.99], [-3.3, 8.66, 24.56], [-1.64, 6.93, 26.13], [-4.93, 5.22, 26.66], [0.03, 8.24, 26.7], [-1.62, 9.55, 27.14], [-0.02, 7.84, 28.86], [-3.42, 6.03, 29.04], [-1.68, 9.13, 29.23], [-3.23, 10.4, 29.71], [-3.3, 6.73, 7.2], [-3.3, 11.1, 7.8], [-4.95, 7.86, 7.8], [-3.3, 9.3, 8.22], [-4.95, 7.69, 9.95], [1.65, 5.95, 10.51], [-3.3, 9.02, 10.41], [1.65, 4.2, 11.01], [-3.3, 8.56, 12.56], [-3.3, 6.82, 13.13], [1.65, 3.78, 13.13], [-3.3, 11.17, 13.71], [1.65, 3.36, 15.27], [-4.95, 7.72, 15.85], [-3.3, 10.76, 15.85], [1.65, 5.98, 16.42], [-3.3, 10.35, 17.99], [-3.3, 8.61, 18.56], [1.65, 5.56, 18.56], [-3.3, 6.87, 19.13], [1.65, 5.15, 20.7], [1.65, 3.41, 21.28], [-3.3, 6.46, 21.28], [-4.95, 7.76, 21.85], [-3.3, 12.14, 23.42], [-3.3, 10.4, 23.99], [-4.95, 7.35, 23.99], [0.0, 2.57, 24.56], [-4.97, 6.97, 26.12], [1.65, 5.23, 26.77], [-3.31, 8.28, 26.64], [1.64, 3.46, 27.28], [-3.27, 7.79, 28.72], [-3.25, 12.13, 29.2], [-4.86, 9.05, 29.43], [0.14, 4.33, 30.03], [-0.0, 0.64, 7.2], [0.0, 5.0, 7.8], [-1.65, 1.77, 7.8], [0.0, 3.21, 8.22], [-1.65, 1.6, 9.95], [-1.65, 5.95, 10.51], [-0.0, 2.92, 10.41], [-1.65, 4.2, 11.01], [0.0, 2.47, 12.56], [0.0, 0.73, 13.13], [-1.65, 3.78, 13.13], [0.0, 5.08, 13.71], [-1.65, 3.36, 15.27], [-1.65, 1.62, 15.85], [0.0, 4.67, 15.85], [-1.65, 5.98, 16.42], [0.0, 4.26, 17.99], [0.0, 2.52, 18.56], [-1.65, 5.56, 18.56], [0.0, 0.78, 19.13], [-1.65, 5.15, 20.7], [-1.65, 3.41, 21.28], [0.0, 0.37, 21.28], [-1.65, 1.67, 21.85], [0.0, 6.04, 23.42], [0.0, 4.3, 23.99], [1.65, 7.35, 23.99], [0.0, 8.66, 24.56], [1.67, 6.96, 26.15], [-1.65, 5.22, 26.81], [-0.01, 2.2, 26.74], [-1.66, 3.48, 27.4], [-0.01, 1.76, 28.91], [0.04, 6.04, 29.27], [-1.65, 3.03, 29.57], [-3.49, 4.41, 29.84], [1.1, 4.65, 49.98], [-4.31, 9.45, 50.48], [-0.28, 5.96, 50.2], [-3.13, 9.06, 49.13], [-1.35, 6.41, 49.16], [-2.45, 5.34, 48.88], [0.09, 3.93, 48.6], [-2.11, 7.61, 49.74], [-0.74, 6.66, 47.78], [-4.04, 8.85, 47.44], [1.28, 4.12, 47.19], [0.42, 7.26, 46.47], [-3.38, 5.75, 46.36], [-1.44, 9.18, 46.08], [-2.22, 5.95, 44.88], [-2.36, 9.19, 44.88], [-3.13, 7.82, 44.88], [-0.58, 6.84, 44.88], [-1.79, 4.15, 44.88], [-1.52, 9.24, 43.62], [-3.33, 5.73, 43.37], [0.44, 7.18, 43.32], [1.26, 4.14, 42.48], [-4.15, 8.77, 42.43], [-0.7, 6.19, 42.18], [-3.04, 9.0, 40.91], [-1.54, 6.15, 40.91], [-2.31, 4.78, 40.91], [0.25, 3.8, 40.91], [-2.62, 7.19, 40.91], [-0.7, 6.19, 39.65], [-4.15, 8.77, 39.4], [1.26, 4.14, 39.35], [0.44, 7.18, 38.51], [-3.33, 5.73, 38.46], [-1.52, 9.24, 38.21], [-2.22, 5.95, 36.94], [-2.36, 9.19, 36.94], [-3.13, 7.82, 36.94], [-0.58, 6.84, 36.95], [-1.79, 4.15, 36.94], [-1.46, 9.24, 35.73], [-3.34, 5.73, 35.44], [0.37, 7.24, 35.36], [1.35, 4.1, 34.66], [-4.04, 8.78, 34.39], [-1.01, 6.88, 34.17], [-3.16, 9.11, 32.7], [-1.36, 6.56, 32.71], [-2.37, 5.38, 32.83], [0.1, 4.03, 33.31], [-2.14, 7.68, 31.98], [-0.09, 6.26, 31.9], [-4.64, 9.06, 31.56], [0.94, 4.59, 31.75], [-3.85, 4.65, 49.98], [-2.66, 3.36, 50.48], [-5.22, 5.96, 50.2], [-1.48, 2.97, 49.13], [-6.3, 6.41, 49.16], [2.5, 5.34, 48.88], [-1.56, 10.02, 48.6], [-0.46, 1.52, 49.74], [-5.69, 6.66, 47.78], [-2.39, 2.75, 47.44], [-3.67, 4.12, 47.19], [-4.52, 7.26, 46.47], [1.57, 5.75, 46.36], [0.21, 3.09, 46.08], [2.73, 5.95, 44.88], [-0.71, 3.1, 44.88], [-1.48, 1.73, 44.88], [-5.53, 6.84, 44.88], [-3.44, 10.24, 44.88], [0.13, 3.14, 43.62], [1.62, 5.73, 43.37], [-4.51, 7.18, 43.32], [-3.69, 4.14, 42.48], [-2.5, 2.68, 42.43], [-5.65, 6.19, 42.18], [-1.39, 2.91, 40.91], [-6.49, 6.15, 40.91], [-3.96, 10.87, 40.91], [-1.4, 9.89, 40.91], [-0.97, 1.1, 40.91], [-5.65, 6.19, 39.65], [-2.5, 2.68, 39.4], [-3.69, 4.14, 39.35], [-4.51, 7.18, 38.51], [1.62, 5.73, 38.46], [0.13, 3.15, 38.21], [2.73, 5.95, 36.94], [-0.71, 3.1, 36.94], [-1.48, 1.73, 36.94], [-5.53, 6.84, 36.95], [-3.44, 10.24, 36.94], [0.22, 3.09, 35.74], [1.59, 5.77, 35.41], [-4.51, 7.21, 35.36], [-3.68, 4.12, 34.59], [-2.37, 2.75, 34.51], [-5.7, 6.36, 34.21], [-1.27, 2.82, 33.01], [-6.17, 6.23, 32.75], [2.69, 5.02, 32.79], [-1.4, 9.92, 33.07], [-0.44, 1.33, 32.34], [-5.05, 6.02, 31.75], [-2.3, 3.11, 31.57], [-3.64, 4.58, 31.69]], "largest_force_eV_per_A": 0.056}, "notes_on_the_results": {"warnings": ["The joined cell has rearranged, moving an atom of O in Ga₃PO₇ by 1.2 Å, and another search could end elsewhere."]}, "run_times": ["structure search with the learned potential PET-MAD and D3 (218 atoms): 900 s on 16 vCPUs (AMD EPYC).", "r²SCAN+rVV10 potentials and edges of a bulk crystal in our DFT code, 2 runs (4 to 11 atoms): 5 to 20 s each on 16 vCPUs (AMD EPYC).", "HSE06 band edges of a bulk crystal in our DFT code, 2 runs (4 to 11 atoms): 9 to 11 s each on 16 vCPUs (AMD EPYC).", "r²SCAN+rVV10 relaxation of a slab in our DFT code, 5 runs (108 to 218 atoms): 71 to 1,743 s each on 16 vCPUs (AMD EPYC).", "r²SCAN+rVV10 single point of a slab in our DFT code, 2 runs (218 atoms): 246 to 1,292 s each on 60 vCPUs (Intel Xeon).", "r²SCAN+rVV10 single point of a slab in our DFT code, 3 runs (108 to 110 atoms): 100 to 315 s each on 16 vCPUs (AMD EPYC, Intel Xeon)."]}